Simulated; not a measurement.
{"formula": "MnRhAs6", "space_group": "C2/m", "property": "Bader charges", "method": {"name": "r²SCAN, with Bader's analysis of the density", "program": "our DFT code", "known_error": "In our tests on over 100 crystals, our DFT code's and VASP's mean charges of an element differed by 0.01 e in the median, and by about 0.3 e at most, in perchlorates, where our DFT code's match a calculation with all the electrons."}, "notes": ["Sites are numbered by element in the order of the structure's list, and are given only where an element's atoms differ by 0.05 e or more.", "A Bader charge is not an oxidation state: in a salt it's usually smaller, and in an alloy it also counts how the atoms share the space.", "Our own script averages the atoms' charges, and gives any maximum of the density on a bond between two like atoms of a non-metal or metalloid to those atoms.", "Electrons between the atoms, as in an electride, count as an atom's unless the density has a maximum there.", "The remaining notes are on the crystal's structure and ground state.", "r²SCAN can give a metal moments that are too large, or that the real one lacks, and can choose the wrong order."], "structure": {"cell": {"a": 12.112, "b": 8.53, "c": 8.537, "beta": 135.14}, "sites": [["Mn", "4e", 0.25, 0.25, 0], ["Rh", "4f", 0.25, 0.25, 0.5], ["As", "4i", 0.1441, 0, 0.2976], ["As", "4i", 0.1459, 0, 0.9978], ["As", "8j", 0.0013, 0.3488, 0.3559], ["As", "8j", 0.1512, 0.3547, 0.1517]], "relaxed_in": "r²SCAN", "starting_structure": "a guess, made by putting other elements into another crystal's structure, and relaxing or resizing it with learned potentials"}, "values": {"mean_charges_e": {"Mn": 0.8, "Rh": -0.12, "As": -0.11}, "charges_of_unlike_sites_e": {"As1": 0.08, "As2": -0.31, "As3": -0.11, "As4": -0.11}, "mean_basin_volumes_Å3": {"Mn": 11.6, "Rh": 17.2, "As": 21.0}}, "ground_state": {"method": "r²SCAN", "program": "our DFT code", "energy_above_hull_meV_per_atom": 42, "magnetic_order": "antiferromagnetic"}, "run_times": {"this_property": ["Our DFT code, r²SCAN single point with Bader charges (16 atoms, 256 k-points, spin-polarised): 4.6 min on 16 vCPUs (Intel Xeon)."]}}